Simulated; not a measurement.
{"material": "R-3m Sb₂Te₂Se(0001) on C2/c SrSiO₃(10-1)", "family": "junctions of semiconductors and insulators", "design": {"substrate": "SrSiO3", "film": "Sb2Te2Se", "fit": 1}, "method": "One abrupt interface between two stoichiometric slabs in vacuum, at 0 K, with the film strained to the substrate. Indices are on the axes of each space group's standard setting. Each crystal was relaxed beforehand in r²SCAN+rVV10 in VASP. The learned potential PET-MAD ranked its faces and endings, and with D3 chose the arrangement, and but for magnetic metals and some other magnets set the film's thinning and inner displacements and each slab's far face, which DFT holds as they are. r²SCAN+rVV10 in our DFT code (PAW, 480 eV, dipole correction) relaxed up to 6 Å on each side of the interface, and the same atoms of each slab alone, for up to three pairs of endings. The values are those of the pair with the highest work of separation less the cost of its two cuts, which is the potential's less what the bare slabs gain in DFT. Band edges are those of the unstrained bulk crystals in HSE06, plus any spin–orbit shift, lined up by the atoms' potentials in each slab's middle, and followed to the interface along any field there. The spin–orbit shifts of Sb₂Te₂Se are HSE06's own, on that build. They're how far the whole zone's edges move, against the mean potential, when the coupling is turned on. The spin–orbit shifts of SrSiO₃ are from r²SCAN in VASP.", "check_against_measurements": {"summary": "The valence offsets were compared with published measurements on 103 pairs, whatever face was measured, and the conduction offsets on 40, many of them derived from measured gaps. They were 0.91 and 0.93 eV off (root mean square). Half of the valence offsets were within 0.38 eV, but 19 missed by over 1 eV, and the worst by 3.9 eV. Sorted afterwards, those with a face that is said to be made neutral by a partly filled plane, or with a warning of a field, did no better than predicting no change, and those with a gap of over 6 eV were about 1.2 eV off. The work and the dipole are unchecked. About a fifth of the library was added after this comparison: most of its magnets, ordered alloys and semimetals, every crystal of over 24 atoms, and those with Pr, Nd or a noble gas.", "properties": {"valence offset": {"bar": "missed, with a mean error in a change of 0.92 eV, against a bar of 0.35 and 1.76 for predicting no change", "least_change_taken_as_resolved": "0.95 eV"}, "conduction offset": {"bar": "missed, with a mean error in a change of 0.70 eV, against a bar of 0.35 and 1.42 for predicting no change", "least_change_taken_as_resolved": "0.95 eV"}}}, "known_limit": "Our DFT code often warns that a k-mesh, which is shifted off Γ, lacks the crystal's symmetry. For 107 bulk crystals with that warning, the HSE06 gaps were within 0.1 eV of VASP's. Its effect on the slabs is untested.", "warnings": ["Only those faces of SrSiO₃ that have small cells were tried, so it may have one of lower energy.", "Nothing tests how far the two crystals would react in time, or whether this interface could be grown. Other faces, endings or oxygen contents can give very different values."], "caution": "Some of these results are doubtful; see the notes after them.", "substrate": {"formula": "SrSiO3", "space_group": "C2/c", "lattice_lengths_A": [12.29, 7.119, 10.878], "face": "(10-1)", "cells_in_the_ending": 1, "outer_planes_before_relaxing": "O₂, Sr₂ at 1.0 Å, Si₂O₂ at 1.5 Å, O₄ at 1.7 Å", "on_the_relaxed_bare_face": "each element's outermost atom lies at a depth of 0.0 Å for O, 1.0 Å for Sr and 1.2 Å for Si", "hse06_gap_eV": 6.45, "r2scan_rvv10_gap_without_spin_orbit_coupling_eV": 5.24, "spin_orbit_coupling_included": true, "bare_ionisation_energy_eV": 8.01, "bare_electron_affinity_eV": 1.55}, "film": {"formula": "Sb2Te2Se", "space_group": "R-3m", "lattice_lengths_A": [4.199, 4.199, 30.421], "face": "(0001)", "cells_in_the_ending": 1, "outer_planes_before_relaxing": "Te, Sb at 1.7 Å", "on_the_relaxed_bare_face": "each element's outermost atom lies at a depth of 0.0 Å for Te, 1.7 Å for Sb and 3.5 Å for Se", "note": "The lattice lengths are the unstrained crystal's, and the bare levels the strained film's.", "hse06_gap_eV": null, "r2scan_rvv10_gap_without_spin_orbit_coupling_eV": 0.17, "spin_orbit_coupling_included": true, "bare_ionisation_energy_eV": null, "bare_electron_affinity_eV": null}, "fit": "6 cells of Sb₂Te₂Se(0001) on 1 of SrSiO₃(10-1), with [10-10] along [010], in 93.2 Å² and 210 atoms; the film is strained by +3.9% and −2.1% in the plane and −0.5% along its normal", "values": {"valence_offset_eV": null, "conduction_offset_eV": null, "work_of_separation_J_per_m2": 0.31, "shortest_distance_across_A": 3.03, "interface_dipole_eV": 0.06, "alignment": null}, "standard_errors": {}, "definitions": {"valence_offset_eV": "The film's valence edge less the substrate's.", "conduction_offset_eV": "The film's conduction edge less the substrate's.", "work_of_separation_J_per_m2": "The energy to part the interface into two relaxed slabs, with the film still strained.", "shortest_distance_across_A": "The shortest distance between an atom of the substrate and one of the film.", "interface_dipole_eV": "How far joining raises the film's levels against the substrate's, from where a common vacuum level puts them."}, "search": ["the learned potential PET-MAD, with D3's dispersion, relaxed 32 placings, and has a work of separation of 0.35 J/m² for this one", "SrSiO₃ ends, before relaxing and in one cell of its face, in O₂, Sr₂ at 1.0 Å, Si₂O₂ at 1.5 Å, O₄ at 1.7 Å", "Sb₂Te₂Se ends, before relaxing and in one cell of its face, in Te, Sb at 1.7 Å"], "other_endings": [], "bonding": "shortest distance across 3.03 Å (Te–O, the film's atom first); contacts within 1.17 times their covalent radii and 0.7 Å of both atoms' shortest: Te–Sr 2.1 per nm² at 3.47–3.62 Å", "structure": {"cell_A": [[7.119, 0.0, 0.0], [0.0, 13.089, 0.0], [0.0, 0.0, 61.44]], "symbols": "O O Sr Sr Si Si O O O O O O Sr Sr Si Si O O O O O O O O Si Si Sr Sr O O O O Sr Sr Si Si O O O O O O Sr Sr Si Si O O O O O O O O Si Si Sr Sr O O O O Sr Sr Si Si O O O O O O Sr Sr Si Si O O O O O O O O Si Si Sr Sr O O O O Sr Sr Si Si O O O O O O Sr Sr Si Si O O O O O O O O Si Si Sr Sr O O Te Sb Se Sb Te Te Sb Se Sb Te Te Sb Se Sb Te Te Sb Se Sb Te Te Sb Se Sb Te Te Sb Se Sb Te Te Sb Se Sb Te Te Sb Se Sb Te Te Sb Se Sb Te Te Sb Se Sb Te Te Sb Se Sb Te Te Sb Se Sb Te Te Sb Se Sb Te Te Sb Se Sb Te Te Sb Se Sb Te Te Sb Se Sb Te Te Sb Se Sb Te Te Sb Se Sb Te", "substrate_atoms": 120, "positions_from_the_learned_potential_A": [[2.65, 4.01, 6.57], [0.9, 10.55, 6.57], [1.97, 8.63, 7.56], [1.6, 2.08, 7.56], [3.2, 4.84, 7.79], [0.36, 11.38, 7.79], [5.82, 11.33, 8.02], [4.86, 4.78, 8.01], [6.6, 2.72, 8.25], [4.08, 9.27, 8.25], [2.85, 6.38, 8.12], [0.72, 12.92, 8.12], [5.45, 0.61, 9.13], [5.22, 7.15, 9.13], [4.81, 10.46, 9.0], [5.87, 3.92, 9.0], [0.96, 10.53, 9.14], [2.6, 3.99, 9.15], [0.64, 8.01, 9.74], [2.92, 1.47, 9.75], [4.05, 11.57, 9.87], [6.63, 5.03, 9.86], [4.9, 3.1, 10.1], [5.78, 9.64, 10.1], [0.3, 9.5, 10.26], [3.26, 2.95, 10.26], [1.66, 5.89, 10.56], [1.9, 12.43, 10.56], [6.48, 0.15, 11.22], [4.2, 6.7, 11.22], [0.67, 10.09, 11.69], [2.89, 3.55, 11.69], [5.4, 4.48, 12.27], [5.28, 11.02, 12.27], [6.82, 0.88, 12.6], [3.86, 7.42, 12.6], [2.21, 7.3, 12.78], [1.35, 0.75, 12.78], [3.1, 11.91, 12.94], [0.46, 5.36, 12.94], [6.44, 2.38, 12.98], [4.24, 8.92, 12.98], [1.78, 9.74, 13.82], [1.78, 3.2, 13.82], [1.19, 6.47, 13.82], [2.37, 13.02, 13.82], [4.5, 6.47, 13.82], [6.18, 13.02, 13.82], [4.24, 4.02, 14.66], [6.44, 10.56, 14.66], [0.46, 7.58, 14.7], [3.1, 1.03, 14.7], [1.35, 12.19, 14.85], [2.21, 5.64, 14.85], [3.86, 5.52, 15.04], [6.82, 12.07, 15.04], [5.28, 1.92, 15.36], [5.4, 8.46, 15.36], [2.9, 9.34, 15.98], [0.66, 2.79, 15.98], [4.22, 6.25, 16.41], [6.46, 12.8, 16.41], [1.84, 0.58, 17.02], [1.72, 7.13, 17.02], [3.26, 10.07, 17.35], [0.3, 3.52, 17.35], [5.77, 3.4, 17.53], [4.91, 9.95, 17.53], [6.66, 8.01, 17.69], [4.02, 1.47, 17.69], [2.88, 11.57, 17.73], [0.68, 5.03, 17.73], [5.34, 5.85, 18.57], [5.34, 12.39, 18.57], [4.75, 2.57, 18.57], [5.93, 9.12, 18.57], [0.94, 2.57, 18.57], [2.62, 9.12, 18.57], [0.68, 0.12, 19.41], [2.88, 6.67, 19.41], [4.02, 3.68, 19.45], [6.66, 10.23, 19.45], [4.91, 8.29, 19.6], [5.77, 1.75, 19.6], [0.3, 1.62, 19.79], [3.26, 8.17, 19.79], [1.72, 11.13, 20.12], [1.84, 4.58, 20.11], [6.46, 5.51, 20.69], [4.23, 12.05, 20.72], [0.65, 2.34, 21.17], [2.91, 8.89, 21.17], [5.46, 9.71, 21.81], [5.21, 3.15, 21.8], [6.82, 6.11, 22.12], [3.86, 12.65, 22.15], [2.21, 12.49, 22.31], [1.34, 5.94, 22.29], [3.07, 4.02, 22.55], [0.49, 10.57, 22.54], [6.49, 7.59, 22.64], [4.18, 1.05, 22.66], [1.67, 1.88, 23.28], [1.89, 8.43, 23.26], [1.24, 11.68, 23.41], [2.3, 5.13, 23.4], [4.53, 11.63, 23.27], [6.14, 5.08, 23.23], [4.27, 9.21, 24.17], [6.41, 2.66, 24.15], [0.5, 12.86, 24.16], [3.03, 6.33, 24.15], [1.28, 4.28, 24.39], [2.26, 10.82, 24.39], [3.92, 10.73, 24.56], [6.74, 4.19, 24.53], [5.14, 7.0, 24.83], [5.52, 0.47, 24.88], [4.47, 11.49, 25.84], [6.16, 4.94, 25.79], [1.27, 5.02, 54.87], [5.95, 5.02, 53.16], [7.08, 2.84, 51.39], [1.06, 5.02, 49.62], [5.77, 5.02, 47.9], [7.07, 2.84, 44.79], [4.66, 2.84, 43.07], [5.83, 5.02, 41.3], [7.0, 2.84, 39.53], [4.59, 2.84, 37.81], [5.88, 5.02, 34.7], [7.04, 2.84, 32.98], [4.59, 2.84, 31.18], [5.69, 5.01, 29.4], [6.83, 2.79, 27.76], [1.27, 9.38, 54.87], [5.95, 9.38, 53.16], [7.08, 7.2, 51.39], [1.06, 9.38, 49.62], [5.77, 9.38, 47.9], [7.07, 7.2, 44.79], [4.66, 7.2, 43.07], [5.83, 9.39, 41.3], [7.0, 7.2, 39.53], [4.59, 7.2, 37.81], [5.88, 9.38, 34.7], [7.04, 7.2, 32.98], [4.59, 7.19, 31.19], [5.73, 9.42, 29.44], [6.87, 7.27, 27.8], [4.83, 7.2, 54.87], [2.39, 7.2, 53.16], [3.52, 5.02, 51.39], [4.62, 7.2, 49.62], [2.21, 7.2, 47.9], [3.51, 5.02, 44.79], [1.1, 5.02, 43.07], [2.27, 7.2, 41.3], [3.44, 5.02, 39.53], [1.03, 5.02, 37.81], [2.32, 7.2, 34.7], [3.48, 5.02, 32.98], [1.0, 4.99, 31.28], [2.23, 7.21, 29.46], [3.28, 5.05, 27.73], [1.27, 0.66, 54.87], [5.95, 0.66, 53.16], [7.08, 11.57, 51.39], [1.06, 0.65, 49.62], [5.77, 0.65, 47.9], [7.07, 11.57, 44.79], [4.66, 11.57, 43.07], [5.83, 0.66, 41.3], [7.0, 11.56, 39.53], [4.59, 11.56, 37.81], [5.88, 0.66, 34.7], [7.04, 11.57, 32.98], [4.6, 11.56, 31.31], [5.73, 0.66, 29.43], [6.9, 11.54, 27.72], [4.83, 11.57, 54.87], [2.39, 11.56, 53.16], [3.52, 9.38, 51.39], [4.62, 11.56, 49.62], [2.21, 11.56, 47.9], [3.51, 9.38, 44.79], [1.1, 9.38, 43.07], [2.27, 11.57, 41.3], [3.44, 9.38, 39.53], [1.03, 9.38, 37.81], [2.32, 11.57, 34.7], [3.48, 9.38, 32.98], [1.05, 9.45, 31.19], [2.15, 11.56, 29.37], [3.3, 9.3, 27.74], [4.83, 2.84, 54.87], [2.39, 2.84, 53.16], [3.52, 0.66, 51.39], [4.62, 2.84, 49.62], [2.21, 2.84, 47.9], [3.51, 0.66, 44.79], [1.1, 0.66, 43.07], [2.27, 2.84, 41.3], [3.44, 0.65, 39.53], [1.03, 0.65, 37.81], [2.32, 2.84, 34.7], [3.48, 0.66, 32.98], [1.02, 0.64, 31.16], [2.15, 2.83, 29.43], [3.25, 0.75, 27.67]], "relaxed_positions_A": [[2.65, 4.01, 6.57], [0.9, 10.55, 6.57], [1.97, 8.63, 7.56], [1.6, 2.08, 7.56], [3.2, 4.84, 7.79], [0.36, 11.38, 7.79], [5.82, 11.33, 8.02], [4.86, 4.78, 8.01], [6.6, 2.72, 8.25], [4.08, 9.27, 8.25], [2.85, 6.38, 8.12], [0.72, 12.92, 8.12], [5.45, 0.61, 9.13], [5.22, 7.15, 9.13], [4.81, 10.46, 9.0], [5.87, 3.92, 9.0], [0.96, 10.53, 9.14], [2.6, 3.99, 9.15], [0.64, 8.01, 9.74], [2.92, 1.47, 9.75], [4.05, 11.57, 9.87], [6.63, 5.03, 9.86], [4.9, 3.1, 10.1], [5.78, 9.64, 10.1], [0.3, 9.5, 10.26], [3.26, 2.95, 10.26], [1.66, 5.89, 10.56], [1.9, 12.43, 10.56], [6.48, 0.15, 11.22], [4.2, 6.7, 11.22], [0.67, 10.09, 11.69], [2.89, 3.55, 11.69], [5.4, 4.48, 12.27], [5.28, 11.02, 12.27], [6.82, 0.88, 12.6], [3.86, 7.42, 12.6], [2.21, 7.3, 12.78], [1.35, 0.75, 12.78], [3.1, 11.91, 12.94], [0.46, 5.36, 12.94], [6.44, 2.38, 12.98], [4.24, 8.92, 12.98], [1.78, 9.74, 13.82], [1.78, 3.2, 13.82], [1.19, 6.47, 13.82], [2.37, 13.02, 13.82], [4.5, 6.47, 13.82], [6.18, 13.02, 13.82], [4.24, 4.02, 14.66], [6.44, 10.56, 14.66], [0.46, 7.58, 14.7], [3.1, 1.03, 14.7], [1.35, 12.19, 14.85], [2.21, 5.64, 14.85], [3.86, 5.52, 15.04], [6.82, 12.07, 15.04], [5.28, 1.92, 15.36], [5.4, 8.46, 15.36], [2.9, 9.34, 15.98], [0.66, 2.79, 15.98], [4.22, 6.25, 16.41], [6.46, 12.8, 16.41], [1.84, 0.58, 17.02], [1.72, 7.13, 17.02], [3.26, 10.07, 17.35], [0.3, 3.52, 17.35], [5.77, 3.4, 17.53], [4.91, 9.95, 17.53], [6.66, 8.01, 17.69], [4.02, 1.47, 17.69], [2.88, 11.57, 17.73], [0.68, 5.03, 17.73], [5.34, 5.85, 18.57], [5.34, 12.39, 18.57], [4.75, 2.57, 18.57], [5.93, 9.12, 18.57], [0.94, 2.57, 18.57], [2.62, 9.12, 18.57], [0.68, 0.12, 19.41], [2.88, 6.67, 19.41], [4.02, 3.68, 19.45], [6.66, 10.23, 19.45], [4.91, 8.29, 19.6], [5.77, 1.75, 19.6], [0.3, 1.62, 19.79], [3.26, 8.17, 19.79], [1.72, 11.12, 20.12], [1.84, 4.58, 20.12], [6.46, 5.51, 20.68], [4.22, 12.05, 20.7], [0.65, 2.35, 21.16], [2.91, 8.89, 21.17], [5.45, 9.73, 21.8], [5.21, 3.17, 21.8], [6.81, 6.12, 22.11], [3.85, 12.67, 22.13], [2.21, 12.51, 22.29], [1.33, 5.96, 22.28], [3.06, 4.04, 22.53], [0.48, 10.58, 22.53], [6.48, 7.61, 22.61], [4.18, 1.07, 22.63], [1.67, 1.9, 23.27], [1.87, 8.45, 23.27], [1.24, 11.7, 23.39], [2.3, 5.15, 23.39], [4.52, 11.65, 23.25], [6.14, 5.1, 23.23], [4.26, 9.23, 24.16], [6.4, 2.68, 24.14], [0.49, 12.89, 24.13], [3.03, 6.35, 24.13], [1.27, 4.3, 24.37], [2.26, 10.85, 24.38], [3.92, 10.75, 24.55], [6.73, 4.2, 24.53], [5.14, 7.02, 24.82], [5.5, 0.49, 24.85], [4.48, 11.5, 25.82], [6.15, 4.95, 25.79], [1.29, 5.01, 54.89], [5.98, 5.01, 53.18], [7.11, 2.83, 51.41], [1.09, 5.01, 49.64], [5.8, 5.01, 47.92], [7.1, 2.83, 44.81], [4.69, 2.83, 43.09], [5.85, 5.01, 41.32], [7.03, 2.83, 39.55], [4.62, 2.83, 37.83], [5.91, 5.01, 34.72], [7.06, 2.83, 33.0], [4.63, 2.86, 31.18], [5.71, 4.99, 29.43], [6.85, 2.76, 27.76], [1.29, 9.37, 54.89], [5.98, 9.37, 53.18], [7.11, 7.19, 51.41], [1.09, 9.37, 49.64], [5.8, 9.37, 47.92], [7.1, 7.19, 44.81], [4.69, 7.19, 43.09], [5.85, 9.38, 41.32], [7.03, 7.19, 39.55], [4.62, 7.19, 37.83], [5.91, 9.37, 34.72], [7.06, 7.19, 33.0], [4.63, 7.16, 31.19], [5.76, 9.4, 29.45], [6.91, 7.29, 27.79], [4.85, 7.19, 54.89], [2.42, 7.19, 53.18], [3.55, 5.01, 51.41], [4.65, 7.19, 49.64], [2.24, 7.19, 47.92], [3.54, 5.01, 44.81], [1.13, 5.01, 43.09], [2.29, 7.19, 41.32], [3.47, 5.01, 39.55], [1.06, 5.01, 37.83], [2.35, 7.19, 34.72], [3.5, 5.01, 33.0], [1.02, 4.99, 31.29], [2.25, 7.2, 29.48], [3.29, 5.03, 27.73], [1.29, 0.65, 54.89], [5.98, 0.65, 53.18], [7.11, 11.56, 51.41], [1.09, 0.64, 49.64], [5.8, 0.64, 47.92], [7.1, 11.56, 44.81], [4.69, 11.56, 43.09], [5.85, 0.65, 41.32], [7.03, 11.55, 39.55], [4.62, 11.55, 37.83], [5.91, 0.65, 34.72], [7.06, 11.56, 33.0], [4.6, 11.55, 31.32], [5.77, 0.64, 29.46], [6.91, 11.53, 27.73], [4.85, 11.56, 54.89], [2.42, 11.55, 53.18], [3.55, 9.37, 51.41], [4.65, 11.55, 49.64], [2.24, 11.55, 47.92], [3.54, 9.37, 44.81], [1.13, 9.37, 43.09], [2.29, 11.56, 41.32], [3.47, 9.37, 39.55], [1.06, 9.37, 37.83], [2.35, 11.56, 34.72], [3.5, 9.37, 33.0], [1.07, 9.44, 31.2], [2.16, 11.54, 29.43], [3.33, 9.29, 27.74], [4.85, 2.83, 54.89], [2.42, 2.83, 53.18], [3.55, 0.65, 51.41], [4.65, 2.83, 49.64], [2.24, 2.83, 47.92], [3.54, 0.65, 44.81], [1.13, 0.65, 43.09], [2.29, 2.83, 41.32], [3.47, 0.64, 39.55], [1.06, 0.64, 37.83], [2.35, 2.83, 34.72], [3.5, 0.65, 33.0], [1.05, 0.62, 31.17], [2.18, 2.81, 29.43], [3.29, 0.72, 27.7]], "largest_force_eV_per_A": 0.032}, "notes_on_the_results": {"warnings": ["Over the whole zone, and with spin–orbit coupling, HSE06 leaves Sb₂Te₂Se next to no gap, so it has no band edges to line up."], "why_null": "Values of hse06_gap_eV, bare_ionisation_energy_eV, bare_electron_affinity_eV, valence_offset_eV, conduction_offset_eV and alignment that aren't known to be sound are left out."}, "run_times": ["structure search with the learned potential PET-MAD and D3 (210 atoms): 591 s on 16 vCPUs (AMD EPYC).", "r²SCAN+rVV10 potentials and edges of a bulk crystal in our DFT code, 2 runs (5 to 30 atoms): 9 to 16 s each on 16 vCPUs (AMD EPYC).", "HSE06 band edges of a bulk crystal in our DFT code (30 atoms): 9 s on 60 vCPUs (AMD EPYC).", "HSE06 band edges of a bulk crystal in our DFT code (5 atoms): 10 s on 16 vCPUs (AMD EPYC).", "r²SCAN+rVV10 relaxation of a slab in our DFT code, 3 runs (90 to 210 atoms): 68 to 946 s each on 16 vCPUs (Intel Xeon).", "r²SCAN+rVV10 single point of a slab in our DFT code, 3 runs (90 to 210 atoms): 100 to 872 s each on 16 vCPUs (Intel Xeon).", "HSE06 band edges of SrSiO₃, at listed points and over the zone, in our DFT code (30 atoms): 30 s on 16 vCPUs (AMD EPYC).", "HSE06 band edges of Sb₂Te₂Se, at listed points and over the zone, in our DFT code (5 atoms): 17 s on 16 vCPUs (AMD EPYC).", "HSE06 band edges of Sb₂Te₂Se over the zone, without and with spin–orbit coupling, each started from r²SCAN, in our DFT code (5 atoms): 66 s on 16 vCPUs (Intel Xeon)."]}